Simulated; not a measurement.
{"formula": "BaAcGa3O7", "space_group": "Cmm2", "property": "orbital make-up of the electronic states", "method": {"name": "r²SCAN, with Löwdin's projections of the states", "program": "our DFT code", "known_error": "In our tests on 61 crystals, our DFT code and VASP agreed within 0.05 eV on a centre and 1 point on a share nine times in ten, but another choice of orbitals often changes a share by 10 to 60% of itself, and typically moves a centre by 0.1 eV, or by 0.3 for an early metal's d and 0.7 for a metal's p."}, "notes": ["Our DFT code projects the states on free atoms' orbitals, made orthogonal by Löwdin's method, and our own script averages over energy, so counts and shares are approximate.", "A shell's centre is the mean energy of the middle 80% of its filled states, over all its element's atoms, and its marks are the means around their 10% and 90% points. Its count includes its share of the bonds, so a formally empty shell has one too.", "What a shell has below the lowest energy that is counted, as in the 2s bands of N, O and F, is left out, so its count can be short.", "Energies are from the valence-band top, and states are counted down to −12 eV, or −17 for Ba 5p and Ga 4s. A shell may have gaps between its marks, so its centre is a mean and needn't be a level. Weight in a distant band can pull a mark far out, and the centre too.", "The shares of the highest filled and the lowest empty state are means over any states that are degenerate with them. Those within 0.3 eV can differ, since a flatter band nearby can outweigh that state.", "The empty d shell of Ba is projected on for the shares, and not for the counts.", "The d shells of Ba and Ac are wide enough to take in part of the neighbours' states, so their weight in the filled states can be too high.", "The f shell of Ac is empty in the free atom, so its count is mixed in from other states, and its weight in the filled states depends much on the projection.", "These states are calculated without spin–orbit coupling, which would split Ba 5p.", "The remaining notes are on the crystal's structure and ground state.", "The gap in r²SCAN is typically 20 to 30% too narrow, by our tests."], "caution": "Some of these results are doubtful; see the notes after them.", "values": {"filled_shells": {"Ba 5p": {"electrons_per_atom": 5.9, "centre_eV": -9.84, "lower_mark_eV": -10.0, "upper_mark_eV": -8.8}, "Ga 4s": {"electrons_per_atom": 0.5, "centre_eV": -4.88, "lower_mark_eV": -6.6, "upper_mark_eV": -3.4}, "Ga 4p": {"electrons_per_atom": 0.8, "centre_eV": -2.72, "lower_mark_eV": -5.3, "upper_mark_eV": -1.5}, "Ac 6d": {"electrons_per_atom": 1.0, "centre_eV": -2.01, "lower_mark_eV": -4.4, "upper_mark_eV": -0.7}, "Ac 5f": {"electrons_per_atom": 0.4, "centre_eV": -1.72, "lower_mark_eV": -5.5, "upper_mark_eV": -0.3}, "O 2p": {"electrons_per_atom": 5.0, "centre_eV": -1.59, "lower_mark_eV": -4.2, "upper_mark_eV": -0.3}}, "shares_within_0.3_eV_of_the_valence_band_top_percent": {"O 2p": 90, "Ac 5f": 1, "Ba 5d": 1, "Ac 6d": 1, "Ga 4p": 1, "the rest": 6}, "shares_within_0.3_eV_of_the_conduction_band_bottom_percent": {"Ga 4s": 19, "O 2p": 10, "Ga 4p": 2, "Ac 6d": 1, "Ba 5d": 1, "the rest": 67}, "shares_of_the_highest_filled_state_percent": {"O 2p": 90, "Ac 5f": 1, "Ac 6d": 1, "Ga 4p": 1, "Ba 5d": 1, "the rest": 7}, "shares_of_the_lowest_empty_state_percent": {"Ga 4s": 19, "O 2p": 7, "Ac 6d": 1, "Ba 5d": 1, "Ga 4p": 1, "the rest": 71}}, "structure": {"cell": {"a": 11.652, "b": 11.628, "c": 5.487}, "sites": [["Ba", "4e", 0, 0.1622, 0], ["Ga", "4c", 0.25, 0.25, 0.4957], ["Ga", "4d", 0.1445, 0, 0.524], ["Ga", "4e", 0, 0.3591, 0.462], ["Ac", "4d", 0.3362, 0, 0.9847], ["O", "2a", 0, 0, 0.6516], ["O", "2b", 0, 0.5, 0.3023], ["O", "4d", 0.1514, 0, 0.197], ["O", "4e", 0, 0.371, 0.7908], ["O", "8f", 0.1277, 0.2967, 0.3058], ["O", "8f", 0.2131, 0.124, 0.6886]], "relaxed_in": "r²SCAN", "starting_structure": "a guess, made by putting other elements into another crystal's structure, and relaxing or resizing it with learned potentials"}, "ground_state": {"method": "r²SCAN", "program": "our DFT code", "energy_above_hull_meV_per_atom": 0, "magnetic_order": "none"}, "notes_on_the_results": {"notes": ["The highest energy at which Ba 5p holds most of the states is −9.57 eV, and the next band begins 3.40 eV above that.", "The rest of the states lies in shells that aren't named, such as most elements' outer s, or in no orbital, as between the atoms. At the conduction-band bottom it is so large that the named shells are a poor description. Most metals' empty p shells aren't projected on, so their neighbours' counts and shares take in part of that weight."]}, "run_times": {"this_property": ["Our DFT code, r²SCAN single point with density of states, 2 runs (24 atoms, 45 k-points, 490-point k-mesh for the density of states): 2.5 to 3.2 min each on 16 vCPUs (Intel Xeon).", "Of these, the runs added for the analysis of the shells (methods run: r²SCAN) used 52 vCPU-minutes.", "Of these, the runs added for the analysis of the band edges (methods run: r²SCAN) used 40 vCPU-minutes.", "A calculation may also rest on runs that weren't added for it."]}}